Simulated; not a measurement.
{"formula": "Ti2O(PO4)2", "space_group": "C2/m", "property": "Bader charges", "method": {"name": "r²SCAN, with Bader's analysis of the density", "program": "our DFT code", "known_error": "In our tests on over 100 crystals, our DFT code's and VASP's mean charges of an element differed by 0.01 e in the median, and by about 0.3 e at most, in perchlorates, where our DFT code's match a calculation with all the electrons."}, "notes": ["Sites are numbered by element in the order of the structure's list, and are given only where an element's atoms differ by 0.05 e or more.", "A Bader charge is not an oxidation state: in a salt it's usually smaller, and in an alloy it also counts how the atoms share the space.", "Our own script averages the atoms' charges, and gives any maximum of the density on a bond between two like atoms of a non-metal or metalloid to those atoms.", "The remaining notes are on the crystal's structure and ground state.", "In a wide-gap oxide of Ti, V, Nb, Ta, Mo or W, the gap in r²SCAN is typically 0 to 15% below the measured edge of absorption, by our tests."], "structure": {"cell": {"a": 13.133, "b": 6.316, "c": 9.647, "beta": 131.81}, "sites": [["Ti", "4i", 0.0533, 0, 0.4053], ["Ti", "4i", 0.3163, 0, 0.8604], ["P", "4i", 0.1685, 0, 0.0391], ["P", "4i", 0.4074, 0, 0.6577], ["O", "4i", 0.0249, 0, 0.8448], ["O", "4i", 0.1143, 0, 0.659], ["O", "4i", 0.2616, 0, 0.5887], ["O", "4i", 0.2765, 0, 0.0219], ["O", "4i", 0.4851, 0, 0.8687], ["O", "8j", 0.0665, 0.3049, 0.4051], ["O", "8j", 0.1841, 0.1972, 0.1444]], "relaxed_in": "r²SCAN", "starting_structure": "a guess, made by putting other elements into another crystal's structure, and relaxing or resizing it with learned potentials"}, "values": {"mean_charges_e": {"Ti": 2.43, "P": 3.91, "O": -1.41}, "charges_of_unlike_sites_e": {"O1": -1.43, "O2": -1.12, "O3": -1.47, "O4": -1.44, "O5": -1.44, "O6": -1.46, "O7": -1.43}, "mean_basin_volumes_Å3": {"Ti": 6.9, "P": 2.7, "O": 14.4}}, "ground_state": {"method": "r²SCAN", "program": "our DFT code", "energy_above_hull_meV_per_atom": 0, "magnetic_order": "none"}, "run_times": {"this_property": ["Our DFT code, r²SCAN single point with Bader charges (26 atoms, 144 k-points): 16 s on 16 vCPUs (AMD EPYC)."]}}